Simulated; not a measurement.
{"property": "wetting of a surface by a metal: the energies of its first pseudomorphic layers", "metal": "Mo", "substrate": "bare MgO(100)", "series": ["Whole layers on bare MgO(100), by the metal", "Whole layers of Mo, by the substrate"], "slab": "The slab was cut from the bulk crystal, with 3 planes, of which the lowest is held. Its back is bare and relaxed. Its cell has 6 atoms.", "method": "Plane-wave PAW DFT, with a dipole correction, a 16×16 k-mesh shifted off Γ and 0.15 eV of Gaussian smearing, from which the energies are extrapolated to none. r²SCAN+rVV10 (cutoff 570 eV) chose the structures. PBEsol (510 eV) and rev-vdW-DF2 (510 eV) relaxed those again wherever they give a value, with no wider search. All are on r²SCAN+rVV10's lattice. In the DFT code each final energy had a search for lower electronic states with collinear spins, which doesn't try every magnetic order. There is no spin–orbit, zero-point or thermal term, and no vibrations were calculated. The free atom is in each method's lowest state, which needn't be the real atom's.", "search": "Each layer has one atom in the face's smallest cell. It was relaxed from several symmetric places on each of the lowest stacks so far. Each method then relaxed the best again from a shifted start with no symmetry, while the other places may be saddles. The face's smallest cell allows nothing with a longer period, such as a slightly denser or looser layer, a dislocation, a ripple, or an alloy or antiferromagnetic order within a layer, any of which could lie lower. The clean face is unreconstructed too, which favours wetting where the real one reconstructs.", "definitions": "A layer's energy is the best stack's with it less the best without it, for each atom, over the unstrained bulk metal. If the first is negative, a whole layer is lower than large islands on this bare surface, so the metal wets it in equilibrium. If it's positive, this pseudomorphic layer alone doesn't wet.", "known_errors": "This method missed our own mark against measurements. In r²SCAN+rVV10 the first layer's sign gave the observed growth in 29 of 35 pairs, and wrongly said 'wets' in 1 and 'does not wet' in 5, while guessing that metals alone are wetted gets 29. Most of the latter misses are cobalt's. Real growth needn't be in equilibrium, and no nitride or carbide was among those pairs. On twelve of their own faces, metals' layers, which should be zero, were within 0.04 eV of it (about 1% of their cohesive energies). The smallest cell can hold a layer that isn't stable. ", "layers'_energies_over_the_bulk_metal_eV": {"layer 1": {"r²SCAN+rVV10": 3.11, "PBEsol": 3.09, "rev-vdW-DF2": 2.97}, "layer 2": {"r²SCAN+rVV10": -0.16, "PBEsol": -0.26, "rev-vdW-DF2": -0.19}, "layer 3": {"r²SCAN+rVV10": 0.43, "PBEsol": 0.34, "rev-vdW-DF2": 0.36}}, "agreement_on_the_sign": {"layer 1": "all 3 methods agree", "layer 2": "all 3 methods agree", "layer 3": "all 3 methods agree"}, "first_layer's_change_of_the_surface_energy_J_per_m2": {"r²SCAN+rVV10": 5.67, "PBEsol": 5.62, "rev-vdW-DF2": 5.41}, "first_layer's_binding_against_free_atoms_eV": {"r²SCAN+rVV10": 2.88, "PBEsol": 4.03, "rev-vdW-DF2": 3.79}, "free_atom's_unpaired_electrons": {"r²SCAN+rVV10": 6.0, "PBEsol": 6.0, "rev-vdW-DF2": 6.0}, "bulk_metal_cohesive_energy_eV": {"r²SCAN+rVV10": 5.99, "PBEsol": 7.12, "rev-vdW-DF2": 6.76}, "in_r²SCAN+rVV10": {"surface_cell_ang": [[2.966, 0.0], [0.0, 2.966]], "bulk_metal": "bcc, with a = 3.143 Å", "principal_strains_of_the_layers_percent": {"against its own bcc (100)": [-5.6, -5.6]}, "clean_slab": {"highest_filled_and_lowest_empty_level_on_the_mesh_from_the_vacuum_eV": [-5.48, -1.31]}, "with 1 layer": {"neighbours_beneath_from_the_first_layer_up": ["1 O at 2.16 Å, and straight above O at a depth of 2.16 Å"], "top_layer's_other_places_over_this_one_eV": {"2 O at 3.20 Å and 2 Mg at 3.21 Å": 1.08, "1 Mg at 3.34 Å, and straight above Mg at a depth of 3.34 Å": 1.2}, "bader_charges_from_the_first_layer_up_e": [-0.1], "Hirshfeld_moments_from_the_first_layer_up_muB": [0.0], "top_layer's_d_band_centre_within_-10_to_8_eV_of_the_Fermi_level_eV": -0.16, "work_function_eV": 4.76, "atoms_ang": ["O 0.000 0.000 2.000", "Mg 1.483 1.483 2.040", "Mg 0.000 0.000 4.111", "O 1.483 1.483 4.129", "Mg 1.483 1.483 6.265", "O 0.000 0.000 6.190", "Mo 0.000 0.000 8.348"]}, "with 2 layers": {"neighbours_beneath_from_the_first_layer_up": ["1 O at 2.33 Å, and straight above O at a depth of 2.33 Å", "2 Mo at 2.37 Å"], "bader_charges_from_the_first_layer_up_e": [-0.02, -0.02], "Hirshfeld_moments_from_the_first_layer_up_muB": [0.0, 0.0], "top_layer's_d_band_centre_within_-10_to_8_eV_of_the_Fermi_level_eV": -0.23, "work_function_eV": 4.34, "atoms_ang": ["O 0.000 0.000 2.000", "Mg 1.483 1.483 2.040", "Mg 0.000 0.000 4.113", "O 1.483 1.483 4.128", "Mg 1.487 1.484 6.248", "O 0.001 0.000 6.201", "Mo 0.022 0.001 8.534", "Mo 1.907 1.484 10.034"]}, "with 3 layers": {"neighbours_beneath_from_the_first_layer_up": ["1 O at 2.26 Å, and straight above O at a depth of 2.26 Å", "4 Mo at 2.63 Å, and straight above Mg at a depth of 3.78 Å", "4 Mo at 2.63 Å, and straight above Mo at a depth of 3.17 Å"], "bader_charges_from_the_first_layer_up_e": [-0.07, 0.07, -0.06], "Hirshfeld_moments_from_the_first_layer_up_muB": [-0.08, 0.0, -0.27], "top_layer's_d_band_centre_within_-10_to_8_eV_of_the_Fermi_level_eV": -0.2, "work_function_eV": 4.2, "atoms_ang": ["O 0.000 0.000 2.000", "Mg 1.483 1.483 2.040", "Mg 0.000 0.000 4.112", "O 1.483 1.483 4.128", "Mg 1.483 1.483 6.254", "O 0.000 0.000 6.192", "Mo 0.000 0.000 8.448", "Mo 1.483 1.483 10.033", "Mo 2.966 2.966 11.614"]}}, "run_times": ["r²SCAN+rVV10 relaxation of a clean slab (6 atoms): 30 s on 16 vCPUs (AMD EPYC).", "r²SCAN+rVV10 relaxation of whole layers, with the search for lower states, in the DFT code, 13 runs (7 to 9 atoms): 54 to 356 s each on 8 vCPUs (AMD EPYC).", "r²SCAN+rVV10 relaxation of whole layers from a shifted start, with no symmetry, in the DFT code, 7 runs (7 to 9 atoms): 29 to 288 s each on 8 vCPUs (AMD EPYC).", "PBEsol relaxation of a clean slab (6 atoms): 5 s on 16 vCPUs (AMD EPYC).", "PBEsol relaxation of whole layers, with the search for lower states, in the DFT code, 3 runs (7 to 9 atoms): 24 to 56 s each on 8 vCPUs (AMD EPYC).", "PBEsol relaxation of whole layers from a shifted start, with no symmetry, in the DFT code, 3 runs (7 to 9 atoms): 19 to 23 s each on 8 vCPUs (AMD EPYC).", "rev-vdW-DF2 relaxation of a clean slab (6 atoms): 7 s on 16 vCPUs (AMD EPYC).", "rev-vdW-DF2 relaxation of whole layers, with the search for lower states, in the DFT code, 3 runs (7 to 9 atoms): 29 to 56 s each on 8 vCPUs (AMD EPYC).", "rev-vdW-DF2 relaxation of whole layers from a shifted start, with no symmetry, in the DFT code, 3 runs (7 to 9 atoms): 23 to 29 s each on 8 vCPUs (AMD EPYC).", "r²SCAN+rVV10 single point of a clean slab, with the search for lower states, in the DFT code (6 atoms): 23 s on 16 vCPUs (AMD EPYC).", "r²SCAN+rVV10 states of a free atom in the DFT code (1 atoms): 34 s on 8 vCPUs (AMD EPYC).", "r²SCAN+rVV10 relaxation of a bulk metal in the DFT code (1 atoms): 11 s on 8 vCPUs (AMD EPYC).", "PBEsol single point of a clean slab, with the search for lower states, in the DFT code (6 atoms): 16 s on 16 vCPUs (AMD EPYC).", "PBEsol states of a free atom in the DFT code (1 atoms): 13 s on 8 vCPUs (AMD EPYC).", "PBEsol relaxation of a bulk metal in the DFT code (1 atoms): 8 s on 8 vCPUs (AMD EPYC).", "rev-vdW-DF2 single point of a clean slab, with the search for lower states, in the DFT code (6 atoms): 17 s on 16 vCPUs (AMD EPYC).", "rev-vdW-DF2 states of a free atom in the DFT code (1 atoms): 24 s on 8 vCPUs (AMD EPYC).", "rev-vdW-DF2 relaxation of a bulk metal in the DFT code (1 atoms): 8 s on 8 vCPUs (AMD EPYC)."]}